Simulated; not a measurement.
{"subject": "Segregation of Al to the Σ13 (431)[-111] symmetric tilt boundary of Cu (fcc)", "series": ["Guests at the Σ13 (431)[-111] symmetric tilt boundary of Cu (fcc), in which the guest changes", "Al at the grain boundaries of Cu (fcc), in which the boundary changes", "Al at the Σ13 (431)[-111] symmetric tilt boundary of fcc metals, in which the host changes"], "method": "Plane-wave PAW r²SCAN, at a cutoff of 450 eV, with no spin–orbit coupling, zero-point energy or entropy. The periodic cell has 204 sites and one guest for every 0.98 nm² of the boundary, 9.8 Å from its images. Its size is fixed, and its second boundary, whose atoms are held, is 12.2 Å away. The learned potential PET-MAD proposed forms at the boundary from 27 starts. r²SCAN relaxed 8 of those forms, mostly the likeliest to be lowest. The perfect crystal, in a cell of 108 sites, was searched likewise. The starts had the guest both on sites and in holes, and an atom that it replaces goes to the perfect crystal. A guest beside a vacancy wasn't tried, and a large one may lie lower there. Relaxations ran to 0.015 eV/Å, looser than the program's default, on 4 k-points with a Gaussian smearing of 0.25 eV. Each energy is a single point on 25 k-points, at a smearing of 0.15 eV, with a search for lower electronic states, extrapolated to no smearing. In those the program solves a few k-points and interpolates to the rest, which isn't its default, and the search's trials take a coarser mesh. The other cells' meshes are about as dense. The other methods are such single points on r²SCAN's lowest structures, scaled to their own volume of Cu: PBEsol (360 eV, lengths × 0.9964) and RPBE (360 eV, lengths × 1.0269). Neighbours are an element's atoms up to 1.25 times as far as its nearest. A segregation energy is a form's energy less that of the guest's lowest form in the perfect crystal, so a negative one means that the boundary binds it. Whether the guest would dissolve or precipitate isn't tested.", "known_errors": "In our tests on 14 cases in metals, twice the area moved the lowest segregation energy by 0.04 eV on average (6% of the mean size, and at most 0.20 eV), and the change in the work of separation by 0.05 eV on average (5% of the mean size, and at most 0.39 eV). Harder searches on other potentials found a form over 0.05 eV lower, in the bulk or at the boundary, in none of 40 random cases, and on the faces in 1 of 40.", "lab_check": "This sort missed its lab check, of segregation energies in metals. Differences between guests' enthalpies in one metal were off by 0.43 eV, or 139% of their measured size. The median of three of our higher-energy boundaries stood for a polycrystal. Ours is the lowest site's energy at 0 K, while a measurement is made hot, and averages over many sites.", "clean_boundary": {"method": "r²SCAN", "crystal": "fcc", "sigma": 13, "disorientation_deg": 27.8, "energy_J_m2": 0.94, "excess_volume_A": 0.28, "work_of_separation_J_m2": 2.81, "roomiest_hole_radius_A": 1.92, "roomiest_hole_radius_in_the_bulk_A": 1.79, "repeat_in_coincidence_cells": 1, "found_by": "A search of 692 trials on interatomic potentials, ranked by the learned PET-MAD, varied the grains' slide, the boundary's number of atoms and its repeat, at the crystal's composition. r²SCAN relaxed the lowest candidates, and this is the lowest of those that ended soundly, or the simplest that ties with it. Another form lies within 3% of its energy."}, "in_the_perfect_crystal": [{"form": "in place of Cu", "r²SCAN": {"site_without_the_guest": {"neighbours": "12 Cu at a mean 2.53 Å", "Voronoi_volume_A3": 11.4}, "guest_to_neighbours_A": {"Cu": [2.54, 2.54, 2.54, 2.54, 2.54, 2.54, 2.54, 2.54, 2.54, 2.54, 2.55, 2.55]}, "guest_Voronoi_volume_A3": 11.7, "largest_move_of_the_host_A": 0.02, "guest_Bader_charge_e": 1.75}}], "at_the_boundary": [{"form": "in place of Cu, on the plane (the roomiest site)", "such_places_per_nm2": 3.07, "r²SCAN": {"site_without_the_guest": {"neighbours": "13 Cu at a mean 2.74 Å", "Voronoi_volume_A3": 13.7}, "guest_to_neighbours_A": {"Cu": [2.51, 2.54, 2.57, 2.58, 2.62, 2.63, 2.65, 2.65, 2.67, 3.1, 3.1, 3.13, 3.13]}, "guest_Voronoi_volume_A3": 14.0, "largest_move_of_the_host_A": 0.05, "guest_Bader_charge_e": 1.5, "segregation_energy_eV": -0.17}}, {"form": "in place of Cu, on the plane", "such_places_per_nm2": 3.07, "r²SCAN": {"site_without_the_guest": {"neighbours": "13 Cu at a mean 2.66 Å", "Voronoi_volume_A3": 12.8}, "guest_to_neighbours_A": {"Cu": [2.44, 2.52, 2.56, 2.57, 2.64, 2.64, 2.66, 2.67, 2.67, 2.81, 2.82, 2.86, 2.88]}, "guest_Voronoi_volume_A3": 13.1, "largest_move_of_the_host_A": 0.04, "guest_Bader_charge_e": 1.53, "segregation_energy_eV": -0.11}}, {"form": "in place of Cu, 1.6 Å from the plane", "such_places_per_nm2": 6.14, "r²SCAN": {"site_without_the_guest": {"neighbours": "11 Cu at a mean 2.56 Å", "Voronoi_volume_A3": 12.3}, "guest_to_neighbours_A": {"Cu": [2.45, 2.49, 2.53, 2.54, 2.58, 2.63, 2.63, 2.64, 2.64, 2.69, 2.71]}, "guest_Voronoi_volume_A3": 12.8, "largest_move_of_the_host_A": 0.14, "guest_Bader_charge_e": 1.58, "segregation_energy_eV": -0.08}}, {"form": "in place of Cu, 1.3 Å from the plane", "such_places_per_nm2": 6.14, "r²SCAN": {"site_without_the_guest": {"neighbours": "12 Cu at a mean 2.56 Å", "Voronoi_volume_A3": 11.8}, "guest_to_neighbours_A": {"Cu": [2.46, 2.49, 2.53, 2.54, 2.55, 2.57, 2.58, 2.59, 2.61, 2.62, 2.64, 2.77]}, "guest_Voronoi_volume_A3": 12.2, "largest_move_of_the_host_A": 0.12, "guest_Bader_charge_e": 1.66, "segregation_energy_eV": -0.05}}, {"form": "in place of Cu, on the plane", "such_places_per_nm2": 3.07, "r²SCAN": {"site_without_the_guest": {"neighbours": "11 Cu at a mean 2.50 Å", "Voronoi_volume_A3": 11.4}, "guest_to_neighbours_A": {"Cu": [2.48, 2.48, 2.49, 2.49, 2.51, 2.53, 2.55, 2.55, 2.55, 2.56, 2.57]}, "guest_Voronoi_volume_A3": 11.8, "largest_move_of_the_host_A": 0.06, "guest_Bader_charge_e": 1.7, "segregation_energy_eV": -0.04}}, {"form": "in place of Cu, 2.4 Å from the plane", "such_places_per_nm2": 6.14, "r²SCAN": {"site_without_the_guest": {"neighbours": "11 Cu at a mean 2.53 Å", "Voronoi_volume_A3": 11.9}, "guest_to_neighbours_A": {"Cu": [2.47, 2.48, 2.51, 2.52, 2.54, 2.58, 2.58, 2.59, 2.61, 2.61, 2.61, 3.07]}, "guest_Voronoi_volume_A3": 12.2, "largest_move_of_the_host_A": 0.05, "guest_Bader_charge_e": 1.71, "segregation_energy_eV": -0.03}}, {"form": "in place of Cu, 3.5 Å from the plane (the tightest site)", "such_places_per_nm2": 6.14, "r²SCAN": {"site_without_the_guest": {"neighbours": "12 Cu at a mean 2.52 Å", "Voronoi_volume_A3": 11.3}, "guest_to_neighbours_A": {"Cu": [2.45, 2.51, 2.51, 2.51, 2.52, 2.52, 2.52, 2.55, 2.56, 2.58, 2.6, 2.64]}, "guest_Voronoi_volume_A3": 11.6, "largest_move_of_the_host_A": 0.04, "guest_Bader_charge_e": 1.78, "segregation_energy_eV": 0.01}}], "lowest_form": {"segregation_energy_eV": {"r²SCAN": -0.17, "PBEsol": -0.24, "RPBE": -0.11}, "agreement": "The methods agree on the sign. In r²SCAN, PBEsol and RPBE the boundary binds the guest. They span 0.13 eV, or 54% of the largest."}, "cohesion": {"method": "The cell is parted at the weakest cut that was found for the clean boundary (others may be as weak) by 13 Å of vacuum, with a dipole correction, and relaxed. The change in the work of separation is the guest's energy on the faces less that in its lowest form at the boundary (Rice and Wang's measure), so a positive one strengthens it and a negative one embrittles it. This is ideal brittle parting, with no plasticity, and it matters only as far as the guest gathers there. r²SCAN relaxed 6 of the potential's forms on the faces.", "lab_check": "This sort passed its lab check, of the sign of a guest's effect on cohesion in metals. Most of those measurements are loose, and the size of the change is unchecked.", "with_the_guest_in_its_lowest_form_on_or_just_under_either_face": {"form": "in place of Cu, 0.8 Å beneath the outermost plane of a face, though open to the vacuum", "r²SCAN": {"site_without_the_guest": {"neighbours": "9 Cu at a mean 2.51 Å"}, "guest_to_neighbours_A": {"Cu": [2.46, 2.49, 2.5, 2.51, 2.53, 2.55, 2.64, 2.68, 2.69]}, "largest_move_of_the_host_A": 0.04, "guest_Bader_charge_e": 1.49, "change_in_work_function_eV": -0.02, "segregation_energy_eV": -0.15}, "change_in_work_of_separation_eV_per_guest": {"r²SCAN": 0.02, "PBEsol": 0.07, "RPBE": 0.09}, "at_this_coverage": {"r²SCAN": {"J_m2": 0.0, "percent_of_the_clean_work": 0.1}}, "agreement": "In PBEsol and RPBE it raises the work of separation of the boundary. In r²SCAN the value is within 0.05 eV of zero. They span 0.07 eV, or 78% of the largest."}, "with_the_guest_left_where_that_cut_finds_it": "the same form"}, "structure": {"about": "The lowest form at the boundary, relaxed in r²SCAN, in Å, from the guest outwards. The boundary is normal to z.", "cell": [[8.258, 5.263, 0.0], [-2.064, 10.526, 0.0], [0.0, 0.0, 24.396]], "atoms": "Al 0.00 0.00 0.00; Cu -2.27 -1.07 0.03; Cu -0.24 -2.53 0.02; Cu -0.26 2.20 -1.31; Cu -0.27 2.19 1.35; Cu 1.88 0.87 -1.60; Cu 1.88 0.86 1.63; Cu 1.82 -1.55 -1.15; Cu -2.28 1.37 0.01; Cu 1.81 -1.56 1.19; Cu -0.19 0.45 -3.06; Cu -0.28 -1.96 -2.38; Cu -0.20 0.44 3.09; Cu -0.29 -1.97 2.42; Cu -2.30 -0.50 -2.19; Cu -2.31 -0.50 2.24; Cu 1.83 2.76 0.02; Cu -2.31 1.87 -2.74; Cu 1.82 -0.94 -3.50; Cu -2.32 1.86 2.78; Cu -2.33 -3.09 -1.31; Cu 1.81 -0.95 3.54; Cu -2.34 -3.11 1.34; Cu 3.98 -1.06 0.03; Cu 3.92 1.37 0.01; Cu -0.18 4.22 0.03; Cu 1.85 -3.88 0.01; Cu 1.78 3.31 -2.39; Cu 1.77 3.30 2.43; Cu 3.90 -0.49 -2.19; Cu 3.89 -0.50 2.24; Cu -2.32 3.71 -1.15; Cu -2.33 3.70 1.19; Cu -4.32 0.86 -1.58; Cu -0.18 -4.41 -1.59; Cu -4.33 0.85 1.60; Cu -0.19 -4.42 1.61; Cu 1.82 -3.39 -2.73; Cu 1.81 -3.40 2.77; Cu 1.84 1.48 -4.13; Cu -0.25 2.87 -3.79; Cu 1.83 1.47 4.17; Cu -0.26 2.86 3.83; Cu -0.24 -1.36 -4.85; Cu -2.31 -2.39 -3.79; Cu -2.32 -2.40 3.83; Cu -0.25 -1.37 4.89; Cu -2.28 0.07 -4.55; Cu 3.87 -3.08 -1.30; Cu 3.89 1.87 -2.75; Cu -2.29 0.06 4.59; Cu 3.86 -3.10 1.34; Cu 3.88 1.87 2.78; Cu -4.36 2.75 0.02; Cu -0.23 4.77 -2.19; Cu -0.24 4.76 2.25; Cu 3.85 3.69 1.19; Cu 3.86 3.70 -1.15; Cu -0.23 -3.79 -4.12; Cu -2.03 -5.25 -0.01; Cu -0.24 -3.80 4.16; Cu -0.22 1.07 -5.56; Cu 2.09 5.27 -0.01; Cu -4.37 -0.94 -3.50; Cu -0.23 1.06 5.59; Cu -4.38 -0.95 3.54; Cu 3.88 -2.39 -3.78; Cu 3.87 -2.40 3.83; Cu 3.91 0.07 -4.55; Cu -2.31 4.32 -3.50; Cu 3.90 0.07 4.59; Cu -2.32 4.31 3.54; Cu -2.26 -4.81 -3.06; Cu -2.27 -4.82 3.10; Cu 1.83 -2.78 -5.19; Cu -4.36 1.48 -4.12; Cu 1.82 -2.79 5.24; Cu -2.30 2.48 -5.20; Cu -4.37 1.47 4.16; Cu 1.84 -0.33 -5.92; Cu -2.31 2.48 5.24; Cu 1.83 -0.34 5.96; Cu 1.83 3.91 -4.85; Cu 1.82 3.90 4.89; Cu 1.87 5.72 -3.05; Cu 1.86 5.71 3.09; Cu -2.30 -1.77 -6.25; Cu -2.30 -1.78 6.29; Cu 3.89 2.49 -5.20; Cu 3.88 2.48 5.24; Cu -0.21 5.34 -4.55; Cu -0.22 5.33 4.59; Cu -0.23 3.49 -6.25; Cu 1.83 2.08 -6.61; Cu -0.24 3.48 6.29; Cu 1.82 2.08 6.65; Cu -2.28 -4.19 -5.55; Cu -0.24 -3.18 -6.61; Cu -4.35 -0.33 -5.92; Cu -0.22 -0.75 -7.32; Cu -2.29 -4.20 5.59; Cu -2.28 0.67 -6.97; Cu -0.24 -3.19 6.65; Cu -4.36 -0.34 5.96; Cu -0.22 -0.75 7.36; Cu -2.29 0.66 7.01; Cu 3.90 -1.77 -6.24; Cu 3.89 -1.78 6.28; Cu -2.34 -7.22 -2.37; Cu -2.36 -7.23 2.41; Cu 3.91 0.67 -6.97; Cu 3.91 0.67 7.01; Cu 1.82 -2.18 -7.61; Cu -0.23 -5.60 -5.92; Cu 1.82 -2.19 7.66; Cu -0.23 -5.61 5.96; Cu -4.37 2.08 -6.61; Cu -0.23 1.68 -8.05; Cu -4.37 2.08 6.65; Cu -0.23 1.67 8.08; Cu -2.30 -6.63 -4.85; Cu -2.31 3.08 -7.62; Cu 1.85 -4.59 -6.97; Cu -2.32 -6.63 4.89; Cu -2.31 3.08 7.66; Cu 1.84 -4.60 7.01; Cu 1.85 0.28 -8.38; Cu 1.85 0.28 8.42; Cu 1.84 6.34 -5.55; Cu 1.84 6.33 5.59; Cu 1.85 4.52 -7.32; Cu 1.84 4.51 7.36; Cu -2.28 -1.17 -8.66; Cu -2.28 -1.17 8.71; Cu 3.89 3.08 -7.61; Cu -2.29 -3.59 -8.04; Cu 3.88 3.08 7.66; Cu -2.30 -3.59 8.08; Cu -4.34 0.28 -8.38; Cu -0.26 -2.56 -9.11; Cu -4.34 0.28 8.42; Cu -0.26 -2.56 9.15; Cu 3.92 -1.17 -8.66; Cu -0.21 4.10 -8.66; Cu 3.91 -1.17 8.70; Cu -0.21 4.09 8.71; Cu 1.80 2.70 -9.11; Cu 1.80 2.70 9.15; Cu -2.28 -6.01 -7.32; Cu -0.21 -4.98 -8.38; Cu -2.29 -6.01 7.35; Cu -0.21 -4.98 8.42; Cu -2.28 1.28 -9.43; Cu -0.18 -0.15 -9.79; Cu -2.28 1.28 9.47; Cu -0.18 -0.16 9.83; Cu 1.84 -1.61 -9.96; Cu 3.91 1.28 -9.43; Cu 1.83 -1.62 10.01; Cu 3.91 1.28 9.47; Cu 1.85 -3.98 -9.43; Cu 1.85 -3.98 9.47; Cu -4.39 2.70 -9.11; Cu -4.39 2.70 9.15; Cu 1.84 6.94 -8.04; Cu 1.83 6.94 8.08; Cu -0.27 2.29 -10.58; Cu -2.29 3.65 -9.97; Cu -0.27 2.29 10.63; Cu -2.29 3.64 10.01; Cu 1.86 0.98 -10.86; Cu 1.86 0.98 10.90; Cu 1.89 5.11 -9.79; Cu 1.88 5.11 9.83; Cu -2.34 -2.97 -10.58; Cu -2.28 -0.55 -11.01; Cu -2.34 -2.97 10.63; Cu -2.28 -0.55 11.05; Cu 3.90 3.65 -9.97; Cu 3.90 3.64 10.01; Cu -2.24 -5.42 -9.79; Cu -2.24 -5.42 9.83; Cu 3.85 -2.97 -10.58; Cu -0.20 -4.29 -10.86; Cu 3.85 -2.97 10.63; Cu 3.91 -0.55 -11.01; Cu -0.20 -4.29 10.90; Cu -4.33 0.98 -10.86; Cu 3.91 -0.55 11.05; Cu -4.33 0.98 10.90; Cu -0.21 4.71 -11.01; Cu -0.21 4.71 11.05; Cu -0.24 0.40 -12.18; Cu 1.75 -1.05 -12.18; Cu -0.50 -2.12 -12.18; Cu -2.32 1.78 -12.18; Cu 1.57 3.14 -12.18; Cu 1.81 -3.48 -12.18; Cu 3.87 1.79 -12.18; Cu -2.37 4.21 -12.18; Cu -2.30 -4.86 -12.18; Cu 3.82 4.21 -12.18; Cu 1.82 5.67 -12.18; Cu -2.56 -7.38 -12.18"}, "run_times": ["relaxations with the learned potential PET-MAD, which propose the guest's sites, 3 runs (108 to 204 atoms): 103 to 173 s each on 16 vCPUs (AMD EPYC, Intel Xeon).", "r²SCAN relaxation, 4 runs (108 to 109 atoms): 95 to 259 s each on 8 vCPUs (AMD EPYC).", "r²SCAN single point, with a search for lower electronic states, in the DFT code (108 atoms): 354 s on 16 vCPUs (AMD EPYC).", "r²SCAN single point, with a search for lower electronic states, in the DFT code, 2 runs (108 to 204 atoms): 31 to 66 s each on one H200.", "PBEsol stresses of the perfect crystal, for its lattice, in the DFT code (1 atoms): 4 s on 16 vCPUs (AMD EPYC).", "PBEsol single point, with a search for lower electronic states, in the DFT code, 2 runs (108 atoms): 319 to 424 s each on 8 vCPUs (AMD EPYC).", "RPBE stresses of the perfect crystal, for its lattice, in the DFT code (1 atoms): 5 s on 16 vCPUs (AMD EPYC).", "RPBE single point, with a search for lower electronic states, in the DFT code, 2 runs (108 atoms): 466 to 614 s each on 8 vCPUs (AMD EPYC).", "r²SCAN relaxation, 19 runs (204 to 205 atoms): 140 to 735 s each on 16 vCPUs (AMD EPYC, Intel Xeon, Intel Xeon 6975P-C).", "r²SCAN single point, with a search for lower electronic states, in the DFT code, 3 runs (204 atoms): 604 to 2,243 s each on 32 vCPUs (AMD EPYC, Intel Xeon).", "r²SCAN single point, with a search for lower electronic states, in the DFT code, 7 runs (204 atoms): 52 to 56 s each on one H100.", "PBEsol single point, with a search for lower electronic states, in the DFT code (204 atoms): 31 s on one H100.", "PBEsol single point, with a search for lower electronic states, in the DFT code, 2 runs (204 atoms): 27 to 35 s each on one H200.", "RPBE single point, with a search for lower electronic states, in the DFT code (204 atoms): 33 s on one H100.", "RPBE single point, with a search for lower electronic states, in the DFT code, 2 runs (204 atoms): 30 to 37 s each on one H200.", "PBEsol single point, with a search for lower electronic states, in the DFT code (204 atoms): 419 s on 32 vCPUs (Intel Xeon).", "RPBE single point, with a search for lower electronic states, in the DFT code (204 atoms): 492 s on 32 vCPUs (AMD EPYC)."]}